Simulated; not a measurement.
{"formula": "Sn5(PO4)6", "space_group": "R-3", "property": "effective masses", "method": {"name": "r²SCAN without spin–orbit coupling or phonons, as the bare bands' conductivity masses, averaged over each edge's carriers at 300 K", "program": "The DFT code and BoltzTraP2 26.3.1", "known_error": "We have no test on bands as narrow as its holes', whose masses depend strongly on the functional, and whose real carriers often hop as small polarons, while in our tests the electrons' masses of 12 semiconductors were 8% off HSE06's."}, "notes": ["A carrier's mass is the harmonic mean over directions.", "The distance to the next band is the least at one k-point, among the states within 0.1 eV of the edge.", "Coordinates of k are in the reciprocal axes of the conventional cell.", "The remaining notes are on the crystal's structure and ground state.", "The gap in r²SCAN is typically 20 to 30% too narrow, by our tests."], "structure": {"cell": {"a": 8.372, "c": 23.196}, "sites": [["Sn", "3a", 0, 0, 0], ["Sn", "6c", 0, 0, 0.1482], ["Sn", "6c", 0, 0, 0.3499], ["P", "18f", 0.0015, 0.2896, 0.7487], ["O", "18f", 0.0082, 0.8012, 0.1935], ["O", "18f", 0.0318, 0.1978, 0.0884], ["O", "18f", 0.0825, 0.225, 0.3999], ["O", "18f", 0.0874, 0.2294, 0.7008]], "relaxed_in": "r²SCAN", "starting_structure": "a guess, made by putting other elements into another crystal's structure, and relaxing or resizing it with learned potentials"}, "values": {"electron_mass_mₑ": 1.4, "electron_masses_by_direction_mₑ": {"in the ab plane": 1.8, "along c": 1.0}, "electron_density_of_states_mass_mₑ": 1.4, "effective_density_of_conduction_states_at_300_K_per_cm3": 4.2e+19, "conduction_bottom_at": "Γ", "distance_to_the_next_conduction_band_eV": 0.42, "hole_mass_mₑ": 3.2, "hole_masses_by_direction_mₑ": {"in the ab plane": 9.6, "along c": 1.4}, "hole_density_of_states_mass_mₑ": 5.6, "effective_density_of_valence_states_at_300_K_per_cm3": 3.4e+20, "valence_top_at": "zone-boundary point k = (0, 0, 1.5)", "distance_to_the_next_valence_band_eV": 0.38}, "ground_state": {"method": "r²SCAN", "program": "dft", "energy_above_hull_meV_per_atom": 0, "magnetic_order": "none"}, "run_times": {"this_property": ["r²SCAN single point with band energies, 5 runs (35 atoms, 25 k-points): from 14 s (bands at 23 k-points) to 83 s (bands at 320 k-points) on 16 vCPUs (AMD EPYC), summing to 3.8 min.", "BoltzTraP2, band interpolation and Boltzmann transport (35 atoms, 5 bands, 383 irreducible k-points): 3 s on 4 vCPUs (Intel Xeon).", "Together these used 61 vCPU-minutes."]}}